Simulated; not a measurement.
{"property": "nucleation of a metal on a surface: a small cluster, flat against heaped", "metal": "Pt", "atoms": 3, "substrate": "Cu(111)", "series": ["Pt clusters on Cu(111), by the number of atoms", "Clusters of 3 atoms on Cu(111), by the metal", "Clusters of 3 Pt atoms, by the substrate"], "slab": "The slab was cut from the bulk crystal, and its lowest 32 atoms are held. Its cell has 64 atoms.", "method": "Plane-wave PAW DFT, with a dipole correction, a 3×3 k-mesh and 0.15 eV of Gaussian smearing, from which the energies are extrapolated to none. r²SCAN+rVV10 (cutoff 570 eV) chose the structures. RPBE (420 eV) and PBEsol (420 eV) relaxed those again wherever they give a value, with no wider search. Each of these has its own lattice constant. In the DFT code each final energy had a search for lower electronic states with collinear spins, which doesn't try every magnetic order. There is no spin–orbit, zero-point or thermal term, and no vibrations were calculated. The free atom is in each method's lowest state, which needn't be the real atom's.", "search": "The learned potentials PET-MAD-S v1.6.0 and PET-OMat-S v1.0.0 (with D3) relaxed 200 random, grown and altered starts, and any that split or came within 4.3 Å of its periodic image was dropped. r²SCAN+rVV10 at 450 eV on a 2×2 k-mesh shifted off Γ began to relax 11 of their low structures, and went on with 6, of which 4 had the full settings. A potential also chose some of the relaxations' steps, but every structure here ends on DFT's own forces (at most 0.06 eV/Å, or 0.08 in the other relaxed methods).", "definitions": "A cluster is heaped if an atom sits on top of others, or stands over 1.2 Å above one and clearly further from the slab, so an upright one counts. Any other is called flat, and can be tilted, puckered or even three-dimensional. Either may be a saddle. One under which a bond of the slab has parted counts apart, as reacted. Reactions, alloying and defects weren't searched for. But for their difference, the energies are of the lower of flat and heaped, and a positive binding is a gain.", "known_errors": "This method missed our own marks against measurements. In r²SCAN+rVV10, dimers' binding on metals had a median error of 47% (0.09 eV; always guessing the measured median gives 34%), too strong in 6 of 14, with the right sign in 10 of 11 changes over 0.1 eV. Lone atoms' binding, nearly all on metals, had a median error of 26% (0.53 eV; always guessing the measured median gives 15%), too strong in 21 of 26, with the right sign in 48 of 62 changes over 0.1 eV. Whether the flat cluster of six is the lower gave the observed wetting in 50 of 59 pairs, and wrongly said 'wets' in 9 and 'does not wet' in 0, while guessing that metals alone are wetted gets 50. No nitride, silica or passivated face was among these. A search of twice the effort from another seed, on 25 random pairs of this sort, ended over 0.1 eV lower for 8 of 129 structures and as much higher for 1 (by at most 1.2 eV, or 11% of that one's binding against free atoms). It found 6 forms that the first hadn't, and missed 3. With a denser mesh (and a metal one layer thicker) or a wider sheet, the binding per atom of 12 clusters of four against free atoms moved by at most 0.09 eV (2%). Heaped less flat moved by at most 0.11 eV (10% of its mean size), but for one case whose new search missed the lowest heap, by 2.0 eV.", "doubts": ["Some of these results are doubtful; see the notes after them."], "energies_eV": {"heaped less flat, for the whole cluster (positive if flat is lower)": {"r²SCAN+rVV10": 1.93, "RPBE": 1.47, "PBEsol": 1.83}, "binding per atom, against lone adatoms": {"r²SCAN+rVV10": 0.47, "RPBE": 0.35, "PBEsol": 0.49}, "binding of the last atom, against a lone adatom": {"r²SCAN+rVV10": 0.9, "RPBE": 0.7, "PBEsol": 0.92}, "energy per atom over the bulk metal": {"r²SCAN+rVV10": 0.91, "RPBE": 0.65, "PBEsol": 1.0}, "binding per atom, against free atoms": {"r²SCAN+rVV10": 5.2, "RPBE": 4.18, "PBEsol": 5.41}}, "agreement_on_the_sign": {"heaped less flat, for the whole cluster (positive if flat is lower)": "all 3 methods agree", "binding per atom, against lone adatoms": "all 3 methods agree"}, "structures_in_r²SCAN+rVV10": {"surface_cell_ang": [[10.07, 0.0], [5.04, 8.72]], "flat": {"shape": "a line", "raised_atoms": 0, "distances_between_neighbours_ang": [2.54, 2.55], "each_atom's_nearest_in_the_slab_ang": ["Cu 2.41, Cu 2.48, Cu 2.50", "Cu 2.44, Cu 2.44, Cu 2.69, Cu 2.71", "Cu 2.41, Cu 2.50, Cu 2.50"], "heights_over_the_clean_slab's_highest_atom_but_H_ang": [1.92, 1.89, 1.94], "largest_move_of_a_slab_atom_but_H_ang": 0.22, "bader_charge_e": -1.14, "atoms'_Hirshfeld_moments_muB": [0.0, 0.0, 0.0], "moment_of_the_cell_muB": 0.0, "work_function_eV": 5.01, "binding_within_the_cluster_lifted_off_and_frozen_eV": 5.84, "binding_of_that_frozen_cluster_to_the_slab_eV": 9.76, "distance_to_its_periodic_image_ang": 5.5, "atoms_from_its_middle_ang": ["Pt 2.40 0.85 0.00", "Pt -0.01 0.02 -0.03", "Pt -2.39 -0.87 0.02"], "nearest_slab_atoms_ang": ["Cu 2.55 2.27 -1.93", "Cu -2.57 -2.26 -1.94", "Cu 1.33 -0.06 -2.06", "Cu -1.36 0.04 -2.06", "Cu 3.81 -0.02 -1.85", "Cu -3.81 0.01 -1.83", "Cu 0.03 2.11 -1.72", "Cu -0.04 -2.11 -1.71"]}, "heaped": {"shape": "planar", "raised_atoms": 1, "distances_between_neighbours_ang": [2.47, 2.48, 2.62], "each_atom's_nearest_in_the_slab_ang": ["Cu 4.18", "Cu 2.45, Cu 2.46, Cu 2.46", "Cu 2.46, Cu 2.46, Cu 2.46"], "heights_over_the_clean_slab's_highest_atom_but_H_ang": [4.0, 1.89, 1.91], "largest_move_of_a_slab_atom_but_H_ang": 0.18, "bader_charge_e": -0.72, "atoms'_Hirshfeld_moments_muB": [0.3, 0.4, 0.4], "moment_of_the_cell_muB": 1.1, "work_function_eV": 5.07, "binding_within_the_cluster_lifted_off_and_frozen_eV": 7.25, "binding_of_that_frozen_cluster_to_the_slab_eV": 6.41, "distance_to_its_periodic_image_ang": 7.9, "atoms_from_its_middle_ang": ["Pt 0.02 0.00 1.40", "Pt 1.13 0.66 -0.71", "Pt -1.14 -0.66 -0.69"], "nearest_slab_atoms_ang": ["Cu 2.56 -0.02 -2.58", "Cu 1.25 2.25 -2.58", "Cu -1.29 -2.23 -2.57", "Cu -0.03 0.01 -2.78", "Cu -2.59 0.03 -2.56", "Cu 1.24 -2.15 -2.52", "Cu -1.27 2.19 -2.53"]}}, "lone_adatom": {"binding_against_the_free_atom_eV": {"r²SCAN+rVV10": 4.73, "RPBE": 3.83, "PBEsol": 4.92}, "in_r²SCAN+rVV10": {"each_atom's_nearest_in_the_slab_ang": ["Cu 2.40, Cu 2.40, Cu 2.41"], "heights_over_the_clean_slab's_highest_atom_but_H_ang": [1.84], "largest_move_of_a_slab_atom_but_H_ang": 0.08, "bader_charge_e": -0.48, "atoms'_Hirshfeld_moments_muB": [0.0], "moment_of_the_cell_muB": 0.0, "work_function_eV": 4.84}}, "free_atom's_unpaired_electrons": {"r²SCAN+rVV10": 2.0, "RPBE": 2.0, "PBEsol": 2.0}, "bulk_metal_cohesive_energy_eV": {"r²SCAN+rVV10": 6.11, "RPBE": 4.83, "PBEsol": 6.41}, "clean_slab_in_r²SCAN+rVV10": {"work_function_eV": 4.93}, "other_runs": "Those of the lone adatom, the clean slab and the other references are in this pair's record of two atoms, and each smaller cluster's in its own.", "notes_on_the_results": {"doubts": ["The program questioned the state or energy of the free atom in PBEsol (fractionally_occupied_shell)."]}, "run_times": ["search for a cluster's structures on the learned potential PET-MAD-S v1.6.0 (67 atoms): 282 s on 8 vCPUs (AMD EPYC).", "search for a cluster's structures on the learned potential PET-OMat-S v1.0.0 (67 atoms): 225 s on 8 vCPUs (Intel Xeon).", "r²SCAN+rVV10 points of a first look at a cluster (first steps chosen on PET-MAD-S v1.6.0, corrected to them), in the DFT code, 7 runs (67 atoms): 66 to 228 s each on 8 vCPUs (AMD EPYC, Intel Xeon).", "r²SCAN+rVV10 points of a first look at a cluster (first steps chosen on PET-OMat-S v1.0.0, corrected to them), in the DFT code, 4 runs (67 atoms): 88 to 163 s each on 8 vCPUs (AMD EPYC, AMD EPYC 9755, Intel Xeon).", "r²SCAN+rVV10 points that relax a cluster, with the search for lower states (first steps chosen on PET-OMat-S v1.0.0, corrected to them), in the DFT code, 2 runs (67 atoms): 661 to 943 s each on 16 vCPUs (AMD EPYC, Intel Xeon).", "r²SCAN+rVV10 points that relax a cluster, with the search for lower states (first steps chosen on PET-MAD-S v1.6.0, corrected to them), in the DFT code, 2 runs (67 atoms): 2,184 to 3,442 s each on 16 vCPUs (AMD EPYC, Intel Xeon).", "RPBE points that relax a cluster, with the search for lower states (first steps chosen on PET-OMat-S v1.0.0, corrected to them), in the DFT code (67 atoms): 479 s on 16 vCPUs (AMD EPYC 9755).", "PBEsol points that relax a cluster, with the search for lower states (first steps chosen on PET-OMat-S v1.0.0, corrected to them), in the DFT code (67 atoms): 210 s on 16 vCPUs (Intel Xeon).", "r²SCAN+rVV10 single points of a cluster lifted off its slab, with the search for lower states, in the DFT code, 2 runs (3 atoms): 527 to 985 s each on 8 vCPUs (AMD EPYC 9755).", "RPBE points that relax a cluster, with the search for lower states (first steps chosen on PET-MAD-S v1.6.0, corrected to them), in the DFT code (67 atoms): 825 s on 16 vCPUs (Intel Xeon).", "PBEsol points that relax a cluster, with the search for lower states (first steps chosen on PET-MAD-S v1.6.0, corrected to them), in the DFT code (67 atoms): 424 s on 16 vCPUs (Intel Xeon)."]}